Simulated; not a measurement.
{"formula": "Ce2O(PO4)2", "space_group": "Cmce", "property": "Bader charges", "method": {"name": "r²SCAN, with Bader's analysis of the density", "program": "our DFT code", "known_error": "In our tests on over 100 crystals, our DFT code's and VASP's mean charges of an element differed by 0.01 e in the median, and by about 0.3 e at most, in perchlorates, where our DFT code's match a calculation with all the electrons."}, "notes": ["Sites are numbered by element in the order of the structure's list, and are given only where an element's atoms differ by 0.05 e or more.", "A Bader charge is not an oxidation state: in a salt it's usually smaller, and in an alloy it also counts how the atoms share the space.", "Our own script averages the atoms' charges, and gives any maximum of the density on a bond between two like atoms of a non-metal or metalloid to those atoms.", "The remaining notes are on the crystal's structure and ground state.", "The gap in r²SCAN is typically 20 to 30% too narrow, by our tests."], "values": {"mean_charges_e": {"Ce": 2.54, "P": 3.89, "O": -1.43}, "charges_of_unlike_sites_e": {"O1": -1.04, "O2": -1.47, "O3": -1.48, "O4": -1.48}, "mean_basin_volumes_Å3": {"Ce": 15.8, "P": 2.9, "O": 17.1}}, "structure": {"cell": {"a": 7.092, "b": 9.053, "c": 12.637}, "sites": [["Ce", "8f", 0, 0.2069, 0.0698], ["P", "8f", 0, 0.1078, 0.3576], ["O", "4a", 0, 0, 0], ["O", "8f", 0, 0.0587, 0.6237], ["O", "8f", 0, 0.1404, 0.2399], ["O", "16g", 0.1695, 0.1816, 0.4148]], "relaxed_in": "r²SCAN", "starting_structure": "a guess, made by putting other elements into another crystal's structure, and relaxing or resizing it with learned potentials"}, "ground_state": {"method": "r²SCAN", "program": "our DFT code", "energy_above_hull_meV_per_atom": 0, "magnetic_order": "none"}, "notes_on_the_results": {"notes": ["The basins leave out 6% of the cell, where the density is under 0.001 electrons per bohr³."]}, "run_times": {"this_property": ["Our DFT code, r²SCAN single point with Bader charges (26 atoms, 96 k-points): 25 s on 16 vCPUs (AMD EPYC)."]}}